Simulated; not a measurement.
{"formula": "K2CdGe2O6", "space_group": "C222_1", "property": "band gap", "method": {"name": "HSE06, without phonons or spin–orbit coupling, but for the values that name the coupling", "program": "dft", "known_error": "In our tests on crystals other than halides to which it gave 4 to 6 eV, HSE06 missed 14 measured band gaps by 0.4 eV on average, nearly always too narrow, and 28 edges of absorption by as much, either way."}, "values": {"band_gap_eV": 4.22, "gap_type": "direct", "valence_top_at": "Γ", "conduction_bottom_at": "Γ", "least_direct_gap_eV": 4.22, "band_gap_with_spin_orbit_eV": 4.22}, "structure": {"cell": {"a": 6.478, "b": 10.365, "c": 10.936}, "sites": [["K", "8c", 0.0993, 0.166, 0.0833], ["Cd", "4b", 0, 0.7874, 0.25], ["Ge", "8c", 0.1525, 0.4951, 0.137], ["O", "4a", 0.4955, 0, 0], ["O", "4b", 0, 0.4147, 0.25], ["O", "8c", 0.1423, 0.1068, 0.6038], ["O", "8c", 0.2263, 0.3537, 0.8136]], "relaxed_in": "r²SCAN", "starting_structure": "a guess, made by putting other elements into another crystal's structure, and relaxing or resizing it with learned potentials"}, "ground_state": {"method": "r²SCAN", "program": "dft", "energy_above_hull_meV_per_atom": 2, "band_gap_eV": 3.13, "magnetic_order": "none"}, "notes_on_the_results": {"notes": ["Spin–orbit coupling doesn't change the gap in r²SCAN on this structure, and so is taken not to change HSE06's."]}, "run_times": {"this_property": ["HSE06 single point with band energies (22 atoms, 18 k-points, bands at 4 k-points): 28 s on 16 vCPUs (Intel Xeon).", "r²SCAN+SOC single point with band energies (22 atoms, 32 k-points, with a search for the band edges over many further k-points): 2.2 min on 16 vCPUs (Intel Xeon).", "Together these used 42 vCPU-minutes.", "Of these, the runs added for a study of the band edges with spin–orbit coupling (methods run: r²SCAN+SOC) used 35 vCPU-minutes.", "A calculation may also rest on runs that weren't added for it."]}}